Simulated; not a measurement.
{"subject": "Segregation of Mo to the Σ13 (31-40)[0001] symmetric tilt boundary of Ru (hcp)", "series": ["Guests at the Σ13 (31-40)[0001] symmetric tilt boundary of Ru (hcp), in which the guest changes", "Mo at the grain boundaries of Ru (hcp), in which the boundary changes", "Mo at the Σ13 (31-40)[0001] symmetric tilt boundary of hcp metals, in which the host changes"], "method": "Plane-wave PAW r²SCAN, at a cutoff of 450 eV, with no spin–orbit coupling, zero-point energy or entropy. The periodic cell has 144 sites and one guest for every 0.83 nm² of the boundary, 8.5 Å from its images. Its size is fixed, and its second boundary, whose atoms are held, is 12.0 Å away. The learned potential PET-MAD proposed forms at the boundary from 26 starts. r²SCAN relaxed 7 of those forms, mostly the likeliest to be lowest. The perfect crystal, in a cell of 96 sites, was searched likewise. The starts had the guest both on sites and in holes, and an atom that it replaces goes to the perfect crystal. A guest beside a vacancy wasn't tried, and a large one may lie lower there. Relaxations ran to 0.015 eV/Å, looser than the program's default, on 5 k-points with a Gaussian smearing of 0.25 eV. Each energy is a single point on 30 k-points, at a smearing of 0.15 eV, with a search for lower electronic states, extrapolated to no smearing. In those the program solves a few k-points and interpolates to the rest, which isn't its default, and the search's trials take a coarser mesh. The other cells' meshes are about as dense. The other methods are such single points on r²SCAN's lowest structures, scaled to their own volume of Ru: PBEsol (360 eV, lengths × 0.9954) and RPBE (360 eV, lengths × 1.0116). Neighbours are an element's atoms up to 1.25 times as far as its nearest. A segregation energy is a form's energy less that of the guest's lowest form in the perfect crystal, so a negative one means that the boundary binds it. Whether the guest would dissolve or precipitate isn't tested.", "known_errors": "In our tests on 14 cases in metals, twice the area moved the lowest segregation energy by 0.04 eV on average (6% of the mean size, and at most 0.20 eV), and the change in the work of separation by 0.05 eV on average (5% of the mean size, and at most 0.39 eV). Harder searches on other potentials found a form over 0.05 eV lower, in the bulk or at the boundary, in none of 40 random cases, and on the faces in 1 of 40.", "lab_check": "This sort missed its lab check, of segregation energies in metals. Differences between guests' enthalpies in one metal were off by 0.43 eV, or 139% of their measured size. The median of three of our higher-energy boundaries stood for a polycrystal. Ours is the lowest site's energy at 0 K, while a measurement is made hot, and averages over many sites.", "clean_boundary": {"method": "r²SCAN", "crystal": "hcp", "sigma": 13, "disorientation_deg": 27.8, "work_of_separation_J_m2": 5.06, "roomiest_hole_radius_A": 1.99, "roomiest_hole_radius_in_the_bulk_A": 1.89, "repeat_in_coincidence_cells": 1, "found_by": "A search of 13,219 trials on interatomic potentials, ranked by the learned PET-MAD, varied the grains' slide, the boundary's number of atoms and its repeat, at the crystal's composition. r²SCAN relaxed the lowest candidates, and this is the lowest of those that ended soundly, or the simplest that ties with it."}, "in_the_perfect_crystal": [{"form": "in place of Ru", "r²SCAN": {"site_without_the_guest": {"neighbours": "12 Ru at a mean 2.67 Å", "Voronoi_volume_A3": 13.5}, "guest_to_neighbours_A": {"Ru": [2.65, 2.65, 2.65, 2.65, 2.65, 2.65, 2.72, 2.72, 2.72, 2.72, 2.72, 2.72]}, "guest_Voronoi_volume_A3": 13.7, "largest_move_of_the_host_A": 0.02, "guest_Bader_charge_e": 0.85, "guest_Hirshfeld_moment_muB": 0.0}, "PBEsol": {"guest_Hirshfeld_moment_muB": 0.0}, "RPBE": {"guest_Hirshfeld_moment_muB": 0.0}}], "at_the_boundary": [{"form": "in place of Ru, 1.0 Å from the plane (the roomiest site)", "such_places_per_nm2": 4.81, "r²SCAN": {"site_without_the_guest": {"neighbours": "13 Ru at a mean 2.85 Å", "Voronoi_volume_A3": 15.9}, "guest_to_neighbours_A": {"Ru": [2.67, 2.74, 2.74, 2.75, 2.77, 2.77, 2.85, 2.87, 2.87, 2.98, 3.0, 3.06, 3.07]}, "guest_Voronoi_volume_A3": 16.1, "largest_move_of_the_host_A": 0.03, "guest_Bader_charge_e": 0.81, "guest_Hirshfeld_moment_muB": 0.0, "segregation_energy_eV": -0.38}, "PBEsol": {"guest_Hirshfeld_moment_muB": 0.0}, "RPBE": {"guest_Hirshfeld_moment_muB": 0.0}}, {"form": "in place of Ru, 0.7 Å from the plane", "such_places_per_nm2": 4.81, "r²SCAN": {"site_without_the_guest": {"neighbours": "11 Ru at a mean 2.66 Å", "Voronoi_volume_A3": 13.8}, "guest_to_neighbours_A": {"Ru": [2.6, 2.6, 2.61, 2.65, 2.67, 2.67, 2.7, 2.7, 2.73, 2.73, 2.75]}, "guest_Voronoi_volume_A3": 14.0, "largest_move_of_the_host_A": 0.05, "guest_Bader_charge_e": 0.82, "guest_Hirshfeld_moment_muB": 0.0, "segregation_energy_eV": -0.29}}, {"form": "in place of Ru, 2.5 Å from the plane", "such_places_per_nm2": 4.81, "r²SCAN": {"site_without_the_guest": {"neighbours": "11 Ru at a mean 2.68 Å", "Voronoi_volume_A3": 14.3}, "guest_to_neighbours_A": {"Ru": [2.58, 2.67, 2.67, 2.67, 2.69, 2.69, 2.69, 2.69, 2.79, 2.79, 2.82]}, "guest_Voronoi_volume_A3": 14.6, "largest_move_of_the_host_A": 0.04, "guest_Bader_charge_e": 0.86, "guest_Hirshfeld_moment_muB": 0.0, "segregation_energy_eV": -0.26}}, {"form": "in place of Ru, 2.2 Å from the plane", "such_places_per_nm2": 4.81, "r²SCAN": {"site_without_the_guest": {"neighbours": "12 Ru at a mean 2.73 Å", "Voronoi_volume_A3": 14.2}, "guest_to_neighbours_A": {"Ru": [2.62, 2.64, 2.65, 2.65, 2.68, 2.68, 2.68, 2.68, 2.81, 2.83, 2.84, 3.06]}, "guest_Voronoi_volume_A3": 14.4, "largest_move_of_the_host_A": 0.03, "guest_Bader_charge_e": 0.85, "guest_Hirshfeld_moment_muB": 0.0, "segregation_energy_eV": -0.24}}, {"form": "in place of Ru, 0.9 Å from the plane", "such_places_per_nm2": 4.81, "r²SCAN": {"site_without_the_guest": {"neighbours": "11 Ru at a mean 2.75 Å", "Voronoi_volume_A3": 14.9}, "guest_to_neighbours_A": {"Ru": [2.45, 2.62, 2.62, 2.71, 2.71, 2.85, 2.86, 2.86, 2.87, 2.91, 2.91]}, "guest_Voronoi_volume_A3": 15.1, "largest_move_of_the_host_A": 0.03, "guest_Bader_charge_e": 0.79, "guest_Hirshfeld_moment_muB": 0.0, "segregation_energy_eV": -0.16}}, {"form": "in place of Ru, 1.8 Å from the plane (the tightest site)", "such_places_per_nm2": 4.81, "r²SCAN": {"site_without_the_guest": {"neighbours": "11 Ru at a mean 2.64 Å", "Voronoi_volume_A3": 13.3}, "guest_to_neighbours_A": {"Ru": [2.4, 2.6, 2.6, 2.6, 2.62, 2.62, 2.74, 2.74, 2.74, 2.74, 2.85]}, "guest_Voronoi_volume_A3": 13.6, "largest_move_of_the_host_A": 0.04, "guest_Bader_charge_e": 0.84, "guest_Hirshfeld_moment_muB": 0.0, "segregation_energy_eV": -0.15}}], "lowest_form": {"segregation_energy_eV": {"r²SCAN": -0.38, "PBEsol": -0.44, "RPBE": -0.34}, "agreement": "The methods agree on the sign. In r²SCAN, PBEsol and RPBE the boundary binds the guest. They span 0.10 eV, or 23% of the largest."}, "cohesion": {"method": "The cell is parted at the weakest cut that was found for the clean boundary (others may be as weak) by 13 Å of vacuum, with a dipole correction, and relaxed. The change in the work of separation is the guest's energy on the faces less that in its lowest form at the boundary (Rice and Wang's measure), so a positive one strengthens it and a negative one embrittles it. This is ideal brittle parting, with no plasticity, and it matters only as far as the guest gathers there. r²SCAN relaxed 6 of the potential's forms on the faces.", "lab_check": "This sort passed its lab check, of the sign of a guest's effect on cohesion in metals. Most of those measurements are loose, and the size of the change is unchecked.", "doubts": ["Some of these results are doubtful; see the notes after them."], "with_the_guest_in_its_lowest_form_on_or_just_under_either_face": {"form": "in place of Ru, 2.6 Å beneath the outermost plane of a face", "r²SCAN": {"site_without_the_guest": {"neighbours": "12 Ru at a mean 2.65 Å", "Voronoi_volume_A3": 13.2}, "guest_to_neighbours_A": {"Ru": [2.57, 2.62, 2.64, 2.64, 2.64, 2.64, 2.65, 2.65, 2.7, 2.74, 2.75, 2.76]}, "guest_Voronoi_volume_A3": 13.4, "largest_move_of_the_host_A": 0.03, "guest_Bader_charge_e": 0.91, "guest_Hirshfeld_moment_muB": 0.01, "change_in_work_function_eV": -0.01, "segregation_energy_eV": -0.33}, "PBEsol": {"guest_Hirshfeld_moment_muB": 0.0}, "RPBE": {"guest_Hirshfeld_moment_muB": 0.0}, "change_in_work_of_separation_eV_per_guest": {"r²SCAN": 0.05, "PBEsol": 0.07, "RPBE": -0.01}, "at_this_coverage": {"r²SCAN": {"J_m2": 0.01, "percent_of_the_clean_work": 0.2}}, "agreement": "In PBEsol it raises the work of separation of the boundary. In r²SCAN and RPBE the value is within 0.05 eV of zero. They span 0.08 eV, or 114% of the largest."}, "with_the_guest_left_where_that_cut_finds_it": {"form": "in place of Ru, 0.7 Å beneath the outermost plane of a face, though open to the vacuum", "r²SCAN": {"site_without_the_guest": {"neighbours": "8 Ru at a mean 2.64 Å"}, "guest_to_neighbours_A": {"Ru": [2.59, 2.59, 2.63, 2.64, 2.64, 2.66, 2.66, 2.79]}, "largest_move_of_the_host_A": 0.04, "guest_Bader_charge_e": 0.69, "guest_Hirshfeld_moment_muB": 0.06, "change_in_work_function_eV": -0.04, "segregation_energy_eV": -0.07}, "PBEsol": {"guest_Hirshfeld_moment_muB": 0.0}, "RPBE": {"guest_Hirshfeld_moment_muB": 0.0}, "change_in_work_of_separation_eV_per_guest": {"r²SCAN": 0.31, "PBEsol": 0.29, "RPBE": 0.3}, "at_this_coverage": {"r²SCAN": {"J_m2": 0.06, "percent_of_the_clean_work": 1.2}}, "agreement": "The methods agree on the sign. In r²SCAN, PBEsol and RPBE it raises the work of this parting, which isn't the easiest. They span 0.02 eV, or 6% of the largest."}, "notes_on_the_results": {"doubts": ["In r²SCAN and RPBE, on the faces, the cell without the guest is magnetic, which may be an artefact."]}}, "structure": {"about": "The lowest form at the boundary, relaxed in r²SCAN, in Å, from the guest outwards. The boundary is normal to z.", "cell": [[8.525, 0.0, 0.0], [4.262, 9.75, 0.0], [0.0, 0.0, 23.99]], "atoms": "Mo 0.00 0.00 0.00; Ru 0.00 -2.66 0.20; Ru 2.12 1.12 -1.33; Ru -2.12 1.12 -1.33; Ru 0.00 2.27 1.55; Ru -2.14 -1.48 -0.95; Ru 2.14 -1.48 -0.96; Ru 0.00 2.64 -1.08; Ru 2.14 0.78 1.74; Ru -2.14 0.78 1.74; Ru 0.00 0.75 -2.89; Ru 0.00 -1.85 -2.37; Ru 2.13 -1.68 1.43; Ru -2.13 -1.68 1.43; Ru 0.00 0.39 3.34; Ru 0.00 -2.21 2.83; Ru -2.13 3.20 0.30; Ru 2.13 3.20 0.30; Ru 2.13 -0.71 -3.44; Ru -2.13 -0.71 -3.44; Ru 4.26 0.01 -0.11; Ru 2.13 -1.06 3.91; Ru -2.13 -1.06 3.91; Ru 2.13 -4.12 0.00; Ru -2.13 -4.12 0.00; Ru 0.00 -4.51 -1.62; Ru 2.13 -3.36 -2.71; Ru -2.13 -3.36 -2.71; Ru 2.13 3.43 2.70; Ru -2.13 3.43 2.70; Ru 2.13 3.80 -2.17; Ru -2.13 3.80 -2.17; Ru 2.13 1.88 -3.99; Ru -2.13 1.88 -3.99; Ru 0.00 3.39 -3.66; Ru -4.26 -2.64 0.21; Ru 4.26 2.26 1.54; Ru 0.00 -1.12 -4.95; Ru 0.00 3.04 4.12; Ru 4.26 2.64 -1.09; Ru 2.13 1.53 4.45; Ru -2.13 1.53 4.45; Ru 4.26 0.75 -2.87; Ru 0.00 -4.85 1.87; Ru -4.26 -1.85 -2.38; Ru 2.13 -3.73 3.09; Ru -2.13 -3.73 3.09; Ru 4.26 0.39 3.36; Ru -4.26 -2.22 2.83; Ru 0.00 -1.48 5.40; Ru 0.00 -3.75 -4.21; Ru 0.00 1.50 -5.51; Ru 0.00 1.13 5.95; Ru 0.00 -4.10 4.62; Ru 2.13 -2.62 -5.31; Ru -2.13 -2.62 -5.31; Ru -4.26 -4.50 -1.61; Ru 2.13 0.01 -6.05; Ru -2.13 0.01 -6.05; Ru 4.26 3.38 -3.66; Ru -4.26 -1.12 -4.95; Ru 4.26 3.04 4.11; Ru -4.26 -4.84 1.86; Ru 2.13 -2.98 5.73; Ru -2.13 -2.98 5.73; Ru 2.13 -0.35 6.49; Ru -2.13 -0.35 6.49; Ru -2.13 4.51 -4.75; Ru 2.13 4.51 -4.75; Ru 2.13 4.17 5.19; Ru -2.13 4.17 5.19; Ru -4.26 -1.47 5.40; Ru -4.26 -3.75 -4.21; Ru 4.26 1.49 -5.50; Ru 4.26 1.14 5.95; Ru 2.13 2.62 -6.59; Ru -2.13 2.62 -6.60; Ru 0.00 -3.02 -6.81; Ru 0.00 4.13 -6.27; Ru -4.26 -4.10 4.61; Ru 0.00 -0.38 -7.55; Ru 0.00 3.77 6.69; Ru 2.13 2.26 7.05; Ru -2.13 2.26 7.05; Ru 0.00 -3.37 7.24; Ru 0.00 -0.74 8.01; Ru 0.00 2.21 -8.08; Ru 2.13 -1.89 -7.89; Ru -2.13 -1.89 -7.89; Ru -4.26 -3.02 -6.80; Ru 4.26 4.13 -6.26; Ru -4.26 -0.38 -7.55; Ru 0.00 1.86 8.54; Ru 4.26 3.77 6.69; Ru 2.13 -2.24 8.34; Ru -2.13 -2.24 8.34; Ru 2.13 -4.49 -7.38; Ru -2.13 -4.49 -7.38; Ru 2.13 0.76 -8.64; Ru -2.13 0.77 -8.64; Ru -4.26 -3.37 7.24; Ru -4.26 -0.74 8.01; Ru 2.13 0.39 9.12; Ru -2.13 0.39 9.12; Ru 4.26 2.21 -8.08; Ru 2.13 -4.86 7.79; Ru -2.13 -4.85 7.79; Ru 0.00 -2.27 -9.30; Ru 4.26 1.86 8.54; Ru 2.13 3.37 -9.16; Ru -2.13 3.37 -9.16; Ru 0.00 -4.86 -8.91; Ru 0.00 -2.66 9.83; Ru 0.00 0.39 -10.25; Ru 2.13 2.99 9.63; Ru -2.13 2.99 9.63; Ru 0.00 4.50 9.29; Ru -4.26 -2.27 -9.30; Ru 0.00 0.01 10.65; Ru 2.13 -1.10 -10.46; Ru -2.13 -1.10 -10.46; Ru 0.00 2.83 -10.56; Ru -4.26 -4.86 -8.91; Ru 2.13 -3.74 -10.14; Ru -2.13 -3.74 -10.14; Ru -4.26 -2.66 9.83; Ru 4.26 0.39 -10.25; Ru 4.26 4.50 9.29; Ru 2.13 -1.50 10.91; Ru -2.13 -1.50 10.91; Ru 0.00 2.60 11.04; Ru 2.13 -4.11 10.39; Ru -2.13 -4.11 10.39; Ru 4.26 0.01 10.65; Ru 4.26 2.83 -10.56; Ru 0.00 -2.05 -11.69; Ru 4.26 2.60 11.04; Ru 2.13 1.13 11.88; Ru -2.13 1.13 11.88; Ru 2.13 3.78 -11.79; Ru -2.13 3.78 -11.79; Ru -4.26 -2.05 -11.69; Ru 0.00 -4.49 -11.99; Ru -4.26 -4.49 -11.99"}, "run_times": ["relaxations with the learned potential PET-MAD, which propose the guest's sites, 3 runs (96 to 144 atoms): 127 to 227 s each on 16 vCPUs (AMD EPYC).", "r²SCAN relaxation, 13 runs (96 to 144 atoms): 79 to 1,111 s each on 8 vCPUs (AMD EPYC, Intel Xeon).", "r²SCAN single point, with a search for lower electronic states, in the DFT code, 2 runs (96 atoms): 659 to 853 s each on 8 vCPUs (AMD EPYC).", "PBEsol stresses of the perfect crystal, for its lattice, in the DFT code (2 atoms): 13 s on 16 vCPUs (AMD EPYC).", "PBEsol single point, with a search for lower electronic states, in the DFT code, 2 runs (96 atoms): 295 to 467 s each on 8 vCPUs (AMD EPYC).", "RPBE stresses of the perfect crystal, for its lattice, in the DFT code (2 atoms): 13 s on 16 vCPUs (AMD EPYC).", "RPBE single point, with a search for lower electronic states, in the DFT code, 2 runs (96 atoms): 255 to 448 s each on 8 vCPUs (AMD EPYC).", "r²SCAN single point, with a search for lower electronic states, in the DFT code, 7 runs (144 atoms): 950 to 2,242 s each on 16 vCPUs (AMD EPYC, AMD EPYC 9755, Intel Xeon).", "PBEsol single point, with a search for lower electronic states, in the DFT code (144 atoms): 661 s on 16 vCPUs (Intel Xeon).", "PBEsol single point, with a search for lower electronic states, in the DFT code, 2 runs (144 atoms): 25 to 36 s each on one H200.", "RPBE single point, with a search for lower electronic states, in the DFT code (144 atoms): 2,311 s on 16 vCPUs (Intel Xeon).", "RPBE single point, with a search for lower electronic states, in the DFT code, 2 runs (144 atoms): 23 to 73 s each on one H200.", "r²SCAN relaxation (144 atoms): 37 s on one H200.", "r²SCAN relaxation, in which at least one calculation stopped for want of memory, 6 runs: 443 to 928 s each on 16 vCPUs (AMD EPYC, Intel Xeon).", "r²SCAN relaxation, 6 runs (144 to 145 atoms): 728 to 2,481 s each on 32 vCPUs (AMD EPYC, Intel Xeon).", "r²SCAN relaxation (144 atoms): 3,722 s on 16 vCPUs (Intel Xeon).", "r²SCAN single point, with a search for lower electronic states, in the DFT code (144 atoms): 160 s on one H200.", "r²SCAN single point, with a search for lower electronic states, in the DFT code, 3 runs (144 atoms): 186 to 196 s each on one H100.", "PBEsol single point, with a search for lower electronic states, in the DFT code, 2 runs (144 atoms): 37 to 40 s each on one H100.", "RPBE single point, with a search for lower electronic states, in the DFT code, 2 runs (144 atoms): 84 to 109 s each on one H100."]}